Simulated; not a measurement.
{"formula": "Rb2HgF5", "space_group": "C2/c", "property": "Bader charges", "method": {"name": "r²SCAN, with Bader's analysis of the density", "program": "our DFT code", "known_error": "In our tests on over 100 crystals, our DFT code's and VASP's mean charges of an element differed by 0.01 e in the median, and by about 0.3 e at most, in perchlorates, where our DFT code's match a calculation with all the electrons."}, "notes": ["Sites are numbered by element in the order of the structure's list, and are given only where an element's atoms differ by 0.05 e or more.", "A Bader charge is not an oxidation state: in a salt it's usually smaller, and in an alloy it also counts how the atoms share the space.", "Our own script averages the atoms' charges, and gives any maximum of the density on a bond between two like atoms of a non-metal or metalloid to those atoms.", "The values leave out spin–orbit coupling.", "The remaining notes are on the crystal's structure and ground state.", "r²SCAN can choose the wrong magnetic order, or give one to a crystal that really has none."], "caution": "The crystal's structure or ground state is in some doubt; see the notes after the results.", "structure": {"cell": {"a": 12.609, "b": 6.118, "c": 9.027, "beta": 110.01}, "sites": [["Rb", "8f", 0.1635, 0.459, 0.3314], ["Hg", "4a", 0, 0, 0], ["F", "4e", 0, 0.1298, 0.25], ["F", "8f", 0.1234, 0.2438, 0.5902], ["F", "8f", 0.1321, 0.2193, 0.0354]], "relaxed_in": "r²SCAN", "starting_structure": "a guess, made by putting other elements into another crystal's structure, and relaxing or resizing it with learned potentials"}, "values": {"mean_charges_e": {"Rb": 0.92, "Hg": 1.6, "F": -0.69}, "charges_of_unlike_sites_e": {"F1": -0.79, "F2": -0.67, "F3": -0.65}, "mean_basin_volumes_Å3": {"Rb": 26.4, "Hg": 16.5, "F": 17.2}}, "ground_state": {"method": "r²SCAN", "program": "our DFT code", "energy_above_hull_meV_per_atom": 0, "magnetic_order": "antiferromagnetic"}, "notes_on_the_results": {"notes": ["The basins leave out 5% of the cell, where the density is under 0.001 electrons per bohr³.", "The remaining notes are on the crystal's structure and ground state.", "The ground state's band edges weren't searched for again with spin–orbit coupling, so its gap with that may be too wide.", "In r²SCAN, a gap as narrow as this crystal's is often half the real one, or less."]}, "run_times": {"this_property": ["Our DFT code, r²SCAN single point with Bader charges (32 atoms, 72 k-points, spin-polarised): 70 s on 16 vCPUs (AMD EPYC)."]}}